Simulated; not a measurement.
{"series": "Local modes of C_O in β-Ga₂O₃, by charge", "what_changes": "the charge", "about": "These values are gathered from the members' own records, and the series may have further members that aren't given here. A pair of members is compared in the methods that have both. The methods disagree on it if two put it in opposite orders, each by more than any stated margin, and it's otherwise too close to tell if one is within that margin. Signs are counted likewise. A percentage is null where the mean size is within the margin. Agreement between methods doesn't show that they're right.", "quantities": [{"quantity": "the harmonic wavenumber of the highest local vibrational mode of the defect's light atoms and their neighbours, in cm⁻¹", "methods_and_checks": ["Plane-wave PAW DFT in VASP, by finite displacements, in cells of 64 to 224 sites. Each method relaxes the defect itself, on one fixed lattice. A mode counts as local only outside the host's phonon bands, so a defect with none may still vibrate faster than one whose mode lies in a gap between them. Another method's value is for the mode that is highest in r²SCAN, though it may not be that method's own highest. It's r²SCAN's value times their ratio, which may be from a smaller cell or fewer k-points. A small v is a vacancy. For modes of heavier atoms, r²SCAN passed a check against 45 measured lines in semiconductors, with none in an oxide. It found no mode for one. Its harmonic values of the rest were 2.0% off on average and 9% at worst, and its changes between defects in one host were 8% off, with the right sign in 269 of the 270 that were over 3%. HSE06 was about 2% off, and PBEsol and RPBE 3 to 4% too low."], "members": [{"member": "-2", "note": "In r²SCAN it lies 14% above the host's phonon bands. The light atom with the largest share is C (88%), which is nearest to Ga at 1.86 Å and Ga at 1.92 Å.", "r²SCAN": 926.0, "HSE06": 922.0, "PBEsol": 900.0, "RPBE": 925.0}, {"member": "-1", "note": "In r²SCAN it lies 11% above the host's phonon bands. The light atom with the largest share is C (90%), which is nearest to Ga at 1.87 Å and Ga at 1.87 Å.", "r²SCAN": 901.0, "HSE06": 902.0, "PBEsol": 880.0, "RPBE": 897.0}, {"member": "0", "note": "In r²SCAN it lies 2% above the host's phonon bands, but so near them that the longest longitudinal optical waves, which the cell lacks, may reach it. The light atom with the largest share is C (87%), which is nearest to O at 1.62 Å and Ga at 1.93 Å.", "r²SCAN": 829.0, "HSE06": 829.0, "PBEsol": 803.0, "RPBE": 820.0}, {"member": "+4", "note": "In r²SCAN it lies 80% above the host's phonon bands. The light atom with the largest share is C (73%), which is nearest to O at 1.28 Å and O at 1.29 Å.", "r²SCAN": 1460.0, "HSE06": 1530.0, "PBEsol": 1443.0, "RPBE": 1529.0}], "agreement": {"margin": 10.0, "all methods": {"on_each_member's_sign": {"agree": 4, "disagree": 0}, "on_each_pair's_order": {"agree": 6, "disagree": 0}}, "HSE06 against r²SCAN": {"on_each_member's_sign": {"agree": 4, "disagree": 0}, "on_each_pair's_order": {"agree": 6, "disagree": 0}, "mean_difference": 16.8, "mean_absolute_difference_as_percent_of_the_mean_size": 1.8, "mean_absolute_difference_in_changes_between_members_as_percent_of_their_mean_size": 11.6}, "PBEsol against r²SCAN": {"on_each_member's_sign": {"agree": 4, "disagree": 0}, "on_each_pair's_order": {"agree": 6, "disagree": 0}, "mean_difference": -22.5, "mean_absolute_difference_as_percent_of_the_mean_size": 2.2, "mean_absolute_difference_in_changes_between_members_as_percent_of_their_mean_size": 1.7}, "RPBE against r²SCAN": {"on_each_member's_sign": {"agree": 4, "disagree": 0}, "on_each_pair's_order": {"agree": 6, "disagree": 0}, "mean_difference": 13.8, "mean_absolute_difference_as_percent_of_the_mean_size": 2.0, "mean_absolute_difference_in_changes_between_members_as_percent_of_their_mean_size": 12.4}}}]}